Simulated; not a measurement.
{"formula": "Sr6Pt(CN2)2N3", "space_group": "P2_12_12", "property": "Bader charges", "method": {"name": "r²SCAN, with Bader's analysis of the density", "program": "our DFT code", "known_error": "In our tests on over 100 crystals, our DFT code's and VASP's mean charges of an element differed by 0.01 e in the median, and by about 0.3 e at most, in perchlorates, where our DFT code's match a calculation with all the electrons."}, "notes": ["Sites are numbered by element in the order of the structure's list, and are given only where an element's atoms differ by 0.05 e or more.", "A Bader charge is not an oxidation state: in a salt it's usually smaller, and in an alloy it also counts how the atoms share the space.", "Our own script averages the atoms' charges, and gives any maximum of the density on a bond between two like atoms of a non-metal or metalloid to those atoms.", "The values leave out spin–orbit coupling.", "The remaining notes are on the crystal's structure and ground state.", "r²SCAN can choose the wrong magnetic order, or give one to a crystal that really has none."], "caution": "The crystal's structure or ground state is in some doubt; see the notes after the results.", "values": {"mean_charges_e": {"Sr": 1.48, "Pt": -0.39, "C": 1.58, "N": -1.66}, "charges_of_unlike_sites_e": {"Sr1": 1.47, "Sr2": 1.51, "Sr3": 1.46, "N1": -1.99, "N2": -1.62, "N3": -1.64, "N4": -1.58}, "mean_basin_volumes_Å3": {"Sr": 18.3, "Pt": 29.0, "C": 6.3, "N": 18.6}}, "structure": {"cell": {"a": 9.993, "b": 14.636, "c": 3.845}, "sites": [["Sr", "4c", 0.0684, 0.3893, 0.4468], ["Sr", "4c", 0.1, 0.8344, -0.0082], ["Sr", "4c", 0.2439, 0.556, 0.9468], ["Pt", "2a", 0, 0, 0.5201], ["C", "4c", 0.2254, 0.2183, 0.6763], ["N", "2b", 0, 0.5, 0.9404], ["N", "4c", 0.1304, 0.2442, 0.8541], ["N", "4c", 0.1717, 0.6931, 0.4735], ["N", "4c", 0.1818, 0.9413, 0.5246]], "relaxed_in": "r²SCAN", "starting_structure": "a guess, made by putting other elements into another crystal's structure, and relaxing or resizing it with learned potentials"}, "ground_state": {"method": "r²SCAN", "program": "our DFT code", "energy_above_hull_meV_per_atom": 0, "magnetic_order": "antiferromagnetic", "kind_of_order_is_decided_in_this_method": false}, "notes_on_the_results": {"notes": ["The remaining notes are on the crystal's structure and ground state.", "The magnetic order is undecided, since the lowest states are too close to rank with confidence.", "In its magnetic order, a distortion shifts atoms by up to 0.02 Å, which is averaged out in the structure that is given.", "The ground state's band edges weren't searched for again with spin–orbit coupling, so its gap with that may be too wide.", "In r²SCAN, a gap as narrow as this crystal's is often half the real one, or less."]}, "run_times": {"this_property": ["Our DFT code, r²SCAN single point with Bader charges (64 atoms, 80 k-points, spin-polarised): 23 min on 16 vCPUs (AMD EPYC)."]}}